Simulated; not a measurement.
{"formula": "La2ZrTe5", "space_group": "Pnma", "property": "Bader charges", "method": {"name": "r²SCAN+rVV10, with Bader's analysis of the density", "program": "our DFT code", "known_error": "In our tests on over 100 crystals, our DFT code's and VASP's mean charges of an element differed by 0.01 e in the median, and by about 0.3 e at most, in perchlorates, where our DFT code's match a calculation with all the electrons."}, "notes": ["Sites are numbered by element in the order of the structure's list, and are given only where an element's atoms differ by 0.05 e or more.", "A Bader charge is not an oxidation state: in a salt it's usually smaller, and in an alloy it also counts how the atoms share the space.", "Our own script averages the atoms' charges, and gives any maximum of the density on a bond between two like atoms of a non-metal or metalloid to those atoms.", "The values leave out spin–orbit coupling.", "The remaining notes are on the crystal's structure and ground state.", "Without spin–orbit coupling, a narrow gap in r²SCAN+rVV10 of a compound of Sb, Te, Hg or Tl can be too wide as well as too narrow.", "With spin–orbit coupling a gap in r²SCAN+rVV10 is usually too narrow, so it needn't be nearer the real one than the gap without."], "caution": "The crystal's structure or ground state is in some doubt; see the notes after the results.", "structure": {"cell": {"a": 12.995, "b": 9.121, "c": 8.312}, "sites": [["La", "8d", 0.1748, 0.0032, 0.0485], ["Zr", "4c", 0.4916, 0.25, 0.0789], ["Te", "4c", 0.2096, 0.25, 0.3327], ["Te", "4c", 0.3134, 0.25, 0.8494], ["Te", "4c", 0.4941, 0.25, 0.4462], ["Te", "8d", 0.0788, 0.0388, 0.6727]], "relaxed_in": "r²SCAN+rVV10", "starting_structure": "a guess, made by putting other elements into another crystal's structure, and relaxing or resizing it with learned potentials"}, "values": {"mean_charges_e": {"La": 1.71, "Zr": 1.78, "Te": -1.04}, "charges_of_unlike_sites_e": {"Te1": -1.1, "Te2": -1.11, "Te3": -1.05, "Te4": -0.97}, "mean_basin_volumes_Å3": {"La": 22.9, "Zr": 15.3, "Te": 37.0}}, "ground_state": {"method": "r²SCAN+rVV10", "program": "our DFT code", "energy_above_hull_meV_per_atom": 0, "magnetic_order": "none"}, "notes_on_the_results": {"notes": ["The remaining notes are on the crystal's structure and ground state.", "The ground state's band edges weren't searched for again with spin–orbit coupling, so its gap with that may be too wide."]}, "run_times": {"this_property": ["Our DFT code, r²SCAN+rVV10 single point with Bader charges (32 atoms, 36 k-points): 38 s on 16 vCPUs (AMD EPYC)."]}}